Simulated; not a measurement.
{"series": "Ordered monolayers: R–COOH → RCOO* + H*; bare wurtzite ZnO(10-10); 4.47 molecules per nm²", "what_changes": "the tail", "about": "These values are gathered from the members' own records, and the series may have further members that aren't given here. A pair of members is compared in the methods that have both. The methods disagree on it if two put it in opposite orders, each by more than any stated margin, and it's otherwise too close to tell if one is within that margin. Signs are counted likewise. A percentage is null where the mean size is within the margin. Agreement between methods doesn't show that they're right.", "quantities": [{"quantity": "the energy of the equation, per molecule, in eV", "methods_and_checks": ["Plane-wave PAW DFT in VASP 6.6.1, at 0 K with no vibrations. rev-vdW-DF2 relaxed the structures, and r²SCAN+rVV10, optB88-vdW and BEEF-vdW are single points on those. These calculations missed our marks against measured monolayers, as their changes of work function are off by 69 to 87%, mostly too negative, and their energies are unchecked. A second, harder search of 55 random layers found a packing over 0.1 eV lower for 3 of them, by up to 0.3 eV (16%). It moved their changes of work function, which depend strongly on the packing, by about 0.14 eV (12%) on average, and by up to 1.6 eV."], "members": [{"member": "R = ethyl", "rev-vdW-DF2": -2.08, "r²SCAN+rVV10": -2.26, "optB88-vdW": -2.26, "BEEF-vdW": -1.88}, {"member": "R = butyl", "rev-vdW-DF2": -2.21, "r²SCAN+rVV10": -2.39, "optB88-vdW": -2.47, "BEEF-vdW": -2.0}, {"member": "R = octyl", "rev-vdW-DF2": -2.54, "r²SCAN+rVV10": -2.71, "optB88-vdW": -2.93, "BEEF-vdW": -2.32}, {"member": "R = 11-aminoundecyl", "rev-vdW-DF2": -2.9, "r²SCAN+rVV10": -3.07, "optB88-vdW": -3.42, "BEEF-vdW": -2.6}, {"member": "R = 11-hydroxyundecyl", "rev-vdW-DF2": -2.9, "r²SCAN+rVV10": -3.08, "optB88-vdW": -3.41, "BEEF-vdW": -2.56}, {"member": "R = undec-10-enyl", "rev-vdW-DF2": -2.76, "r²SCAN+rVV10": -2.94, "optB88-vdW": -3.24, "BEEF-vdW": -2.55}, {"member": "R = undecyl", "rev-vdW-DF2": -2.78, "r²SCAN+rVV10": -2.93, "optB88-vdW": -3.27, "BEEF-vdW": -2.56}, {"member": "R = dodecyl", "rev-vdW-DF2": -2.89, "r²SCAN+rVV10": -3.06, "optB88-vdW": -3.42, "BEEF-vdW": -2.56}, {"member": "R = octadecyl", "rev-vdW-DF2": -3.41, "r²SCAN+rVV10": -3.57, "optB88-vdW": -4.15, "BEEF-vdW": -3.03}], "agreement": {"margin": 0.1, "all methods": {"on_each_member's_sign": {"agree": 9, "disagree": 0}, "on_each_pair's_order": {"agree": 26, "disagree": 0, "too_close_to_tell": 10}}, "r²SCAN+rVV10 against rev-vdW-DF2": {"on_each_member's_sign": {"agree": 9, "disagree": 0}, "on_each_pair's_order": {"agree": 32, "disagree": 0, "too_close_to_tell": 4}, "mean_difference": -0.171, "mean_absolute_difference_as_percent_of_the_mean_size": 6.3, "mean_absolute_difference_in_changes_between_members_as_percent_of_their_mean_size": 2.5}, "optB88-vdW against rev-vdW-DF2": {"on_each_member's_sign": {"agree": 9, "disagree": 0}, "on_each_pair's_order": {"agree": 32, "disagree": 0, "too_close_to_tell": 4}, "mean_difference": -0.456, "mean_absolute_difference_as_percent_of_the_mean_size": 16.8, "mean_absolute_difference_in_changes_between_members_as_percent_of_their_mean_size": 40.5}, "BEEF-vdW against rev-vdW-DF2": {"on_each_member's_sign": {"agree": 9, "disagree": 0}, "on_each_pair's_order": {"agree": 26, "disagree": 0, "too_close_to_tell": 10}, "mean_difference": 0.268, "mean_absolute_difference_as_percent_of_the_mean_size": 9.8, "mean_absolute_difference_in_changes_between_members_as_percent_of_their_mean_size": 17.4}}}, {"quantity": "the change of work function, in eV", "methods_and_checks": ["Plane-wave PAW DFT in VASP 6.6.1, at 0 K with no vibrations. rev-vdW-DF2 relaxed the structures, and r²SCAN+rVV10, optB88-vdW and BEEF-vdW are single points on those. These calculations missed our marks against measured monolayers, as their changes of work function are off by 69 to 87%, mostly too negative, and their energies are unchecked. A second, harder search of 55 random layers found a packing over 0.1 eV lower for 3 of them, by up to 0.3 eV (16%). It moved their changes of work function, which depend strongly on the packing, by about 0.14 eV (12%) on average, and by up to 1.6 eV."], "members": [{"member": "R = ethyl", "rev-vdW-DF2": -0.54, "r²SCAN+rVV10": -0.45, "optB88-vdW": -0.53, "BEEF-vdW": -0.38}, {"member": "R = butyl", "rev-vdW-DF2": -0.62, "r²SCAN+rVV10": -0.54, "optB88-vdW": -0.61, "BEEF-vdW": -0.47}, {"member": "R = octyl", "rev-vdW-DF2": -0.68, "r²SCAN+rVV10": -0.6, "optB88-vdW": -0.67, "BEEF-vdW": -0.52}, {"member": "R = 11-aminoundecyl", "rev-vdW-DF2": -1.08, "r²SCAN+rVV10": -1.01, "optB88-vdW": -1.07, "BEEF-vdW": -0.91}, {"member": "R = 11-hydroxyundecyl", "rev-vdW-DF2": -0.9, "r²SCAN+rVV10": -0.83, "optB88-vdW": -0.88, "BEEF-vdW": -0.73}, {"member": "R = undec-10-enyl", "rev-vdW-DF2": -0.34, "r²SCAN+rVV10": -0.25, "optB88-vdW": -0.33, "BEEF-vdW": -0.18}, {"member": "R = undecyl", "rev-vdW-DF2": -0.6, "r²SCAN+rVV10": -0.52, "optB88-vdW": -0.58, "BEEF-vdW": -0.44}, {"member": "R = dodecyl", "rev-vdW-DF2": -0.58, "r²SCAN+rVV10": -0.5, "optB88-vdW": -0.56, "BEEF-vdW": -0.43}, {"member": "R = octadecyl", "rev-vdW-DF2": -0.6, "r²SCAN+rVV10": -0.52, "optB88-vdW": -0.59, "BEEF-vdW": -0.44}], "agreement": {"margin": 0.3, "all methods": {"on_each_member's_sign": {"agree": 8, "disagree": 0, "too_close_to_tell": 1}, "on_each_pair's_order": {"agree": 10, "disagree": 0, "too_close_to_tell": 26}}, "r²SCAN+rVV10 against rev-vdW-DF2": {"on_each_member's_sign": {"agree": 8, "disagree": 0, "too_close_to_tell": 1}, "on_each_pair's_order": {"agree": 11, "disagree": 0, "too_close_to_tell": 25}, "mean_difference": 0.08, "mean_absolute_difference_as_percent_of_the_mean_size": 12.1, "mean_absolute_difference_in_changes_between_members_as_percent_of_their_mean_size": null}, "optB88-vdW against rev-vdW-DF2": {"on_each_member's_sign": {"agree": 9, "disagree": 0}, "on_each_pair's_order": {"agree": 11, "disagree": 0, "too_close_to_tell": 25}, "mean_difference": 0.0133, "mean_absolute_difference_as_percent_of_the_mean_size": 2.0, "mean_absolute_difference_in_changes_between_members_as_percent_of_their_mean_size": null}, "BEEF-vdW against rev-vdW-DF2": {"on_each_member's_sign": {"agree": 8, "disagree": 0, "too_close_to_tell": 1}, "on_each_pair's_order": {"agree": 10, "disagree": 0, "too_close_to_tell": 26}, "mean_difference": 0.16, "mean_absolute_difference_as_percent_of_the_mean_size": 24.2, "mean_absolute_difference_in_changes_between_members_as_percent_of_their_mean_size": null}}}]}